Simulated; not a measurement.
{"formula": "PdIn6Ga2O8", "space_group": "Fm-3m", "property": "Bader charges", "method": {"name": "r²SCAN, with Bader's analysis of the density", "program": "our DFT code", "known_error": "In our tests on over 100 crystals, our DFT code's and VASP's mean charges of an element differed by 0.01 e in the median, and by about 0.3 e at most, in perchlorates, where our DFT code's match a calculation with all the electrons."}, "notes": ["A Bader charge is not an oxidation state: in a salt it's usually smaller, and in an alloy it also counts how the atoms share the space.", "Our own script averages the atoms' charges, and gives any maximum of the density on a bond between two like atoms of a non-metal or metalloid to those atoms.", "The remaining notes are on the crystal's structure and ground state.", "The gap of an oxide of Zn, Cd, In or tetravalent Sn in r²SCAN is often half the real one."], "values": {"mean_charges_e": {"Pd": -1.14, "In": 1.32, "Ga": 1.9, "O": -1.32}, "mean_basin_volumes_Å3": {"Pd": 22.1, "In": 16.8, "Ga": 9.0, "O": 13.7}}, "structure": {"cell": {"a": 10.011}, "sites": [["Pd", "4a", 0, 0, 0], ["In", "24e", 0.2525, 0, 0], ["Ga", "8c", 0.25, 0.25, 0.25], ["O", "32f", 0.3587, 0.3587, 0.3587]], "relaxed_in": "r²SCAN", "starting_structure": "a guess, made by putting other elements into another crystal's structure, and relaxing or resizing it with learned potentials"}, "ground_state": {"method": "r²SCAN", "program": "our DFT code", "energy_above_hull_meV_per_atom": 0, "magnetic_order": "none"}, "run_times": {"this_property": ["Our DFT code, r²SCAN single point with Bader charges (17 atoms, 6×6×6 k-mesh): 16 s on 4 vCPUs (AMD EPYC)."]}}